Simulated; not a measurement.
{"material": "F-43m SiC(111)B on P6₃/mmc K₃Bi(0001)", "family": "junctions of semiconductors and insulators", "design": {"substrate": "K3Bi", "film": "SiC", "fit": 1}, "method": "One abrupt interface between two stoichiometric slabs in vacuum, at 0 K, with the film strained to the substrate. Indices are on the axes of each space group's standard setting. Each crystal was relaxed beforehand in r²SCAN+rVV10 in VASP. The learned potential PET-MAD ranked its faces and endings, and with D3 chose the arrangement, and but for magnetic metals and some other magnets set the film's thinning and inner displacements and each slab's far face, which DFT holds as they are. r²SCAN+rVV10 in our DFT code (PAW, 480 eV, dipole correction) relaxed up to 6 Å on each side of the interface, and the same atoms of each slab alone, for up to three pairs of endings. The values are those of the pair with the highest work of separation less the cost of its two cuts, which is the potential's less what the bare slabs gain in DFT. Band edges are those of the unstrained bulk crystals in HSE06, plus any spin–orbit shift, lined up by the atoms' potentials in each slab's middle, and followed to the interface along any field there. The spin–orbit shifts of K₃Bi are HSE06's own, on that build. They're how far the whole zone's edges move, against the mean potential, when the coupling is turned on.", "check_against_measurements": {"summary": "The valence offsets were compared with published measurements on 103 pairs, whatever face was measured, and the conduction offsets on 40, many of them derived from measured gaps. They were 0.91 and 0.93 eV off (root mean square). Half of the valence offsets were within 0.38 eV, but 19 missed by over 1 eV, and the worst by 3.9 eV. Sorted afterwards, those with a face that is said to be made neutral by a partly filled plane, or with a warning of a field, did no better than predicting no change, and those with a gap of over 6 eV were about 1.2 eV off. The work and the dipole are unchecked. About a fifth of the library was added after this comparison: most of its magnets, ordered alloys and semimetals, every crystal of over 24 atoms, and those with Pr, Nd or a noble gas.", "properties": {"valence offset": {"bar": "missed, with a mean error in a change of 0.92 eV, against a bar of 0.35 and 1.76 for predicting no change", "least_change_taken_as_resolved": "0.95 eV"}, "conduction offset": {"bar": "missed, with a mean error in a change of 0.70 eV, against a bar of 0.35 and 1.42 for predicting no change", "least_change_taken_as_resolved": "0.95 eV"}}}, "known_limit": "Our DFT code often warns that a k-mesh, which is shifted off Γ, lacks the crystal's symmetry. For 107 bulk crystals with that warning, the HSE06 gaps were within 0.1 eV of VASP's. Its effect on the slabs is untested.", "warnings": ["Nothing tests how far the two crystals would react in time, or whether this interface could be grown. Other faces, endings or oxygen contents can give very different values."], "caution": "Some of these results are doubtful; see the notes after them.", "substrate": {"formula": "K3Bi", "space_group": "P6_3/mmc", "lattice_lengths_A": [6.129, 6.129, 10.856], "face": "(0001)", "cells_in_the_ending": 1, "outer_planes_before_relaxing": "K, KBi at 1.8 Å", "on_the_relaxed_bare_face": "each element's outermost atom lies at a depth of 0.0 Å for K and 1.8 Å for Bi", "hse06_gap_eV": 0.06, "r2scan_rvv10_gap_without_spin_orbit_coupling_eV": 0.44, "spin_orbit_coupling_included": true, "bare_ionisation_energy_eV": 2.24, "bare_electron_affinity_eV": 2.18}, "film": {"formula": "SiC", "space_group": "F-43m", "lattice_lengths_A": [4.35, 4.35, 4.35], "face": "(111)B", "cells_in_the_ending": 4, "outer_planes_before_relaxing": "Si, C₄ at 1.9 Å, Si₄ at 2.5 Å", "on_the_relaxed_bare_face": "each element's outermost atom lies at a depth of 0.0 Å for Si and 0.9 Å for C", "note": "The lattice lengths are the unstrained crystal's, and the bare levels the strained film's.", "hse06_gap_eV": 2.22, "r2scan_rvv10_gap_without_spin_orbit_coupling_eV": 1.68, "spin_orbit_coupling_included": false, "bare_ionisation_energy_eV": 5.84, "bare_electron_affinity_eV": 3.61}, "fit": "4 cells of SiC(111)B on 1 of K₃Bi(0001), with [1-10] along [11-20], in 32.5 Å² and 92 atoms; the film is strained by −0.4% and −0.4% in the plane and +0.2% along its normal", "values": {"valence_offset_eV": -0.38, "conduction_offset_eV": 1.78, "work_of_separation_J_per_m2": 1.71, "shortest_distance_across_A": 2.61, "interface_dipole_eV": 3.22, "alignment": "straddling (type I), with the lower conduction edge in K₃Bi and the higher valence edge in K₃Bi"}, "standard_errors": {"valence_offset_eV": 0.09, "conduction_offset_eV": 0.09, "interface_dipole_eV": 0.09}, "definitions": {"valence_offset_eV": "The film's valence edge less the substrate's.", "conduction_offset_eV": "The film's conduction edge less the substrate's.", "work_of_separation_J_per_m2": "The energy to part the interface into two relaxed slabs, with the film still strained.", "shortest_distance_across_A": "The shortest distance between an atom of the substrate and one of the film.", "interface_dipole_eV": "How far joining raises the film's levels against the substrate's, from where a common vacuum level puts them.", "standard_errors": "Rough allowances for tied endings, a field in a slab, charge in r²SCAN's bands or a semimetal's gap on the k-mesh. They aren't statistical, and leave out the method's own error."}, "search": ["the learned potential PET-MAD, with D3's dispersion, relaxed 32 placings of 2 pairs of endings, and has a work of separation of 1.68 J/m² for this one", "K₃Bi ends, before relaxing and in one cell of its face, in K, KBi at 1.8 Å", "SiC(111)B is made neutral by a partly filled outer plane, and ends, before relaxing and in 4 cells of its face, in Si, C₄ at 1.9 Å, Si₄ at 2.5 Å"], "other_endings": ["in the same DFT with SiC ending in C₃, Si₄ at 0.6 Å, C₄ at 2.5 Å, which ranks 0.59 J/m² behind: valence offset −1.17 eV, conduction offset +0.99 eV, dipole +4.23 eV and work of separation 1.33 J/m², with a bare ionisation energy of 7.64 eV for SiC and C–K nearest across (its joined cell's furthest atom, of K, moved 1.65 Å; less sure, for a field in a slab, next to no gap in the joined cell, states deep in a bare slab's gap and a rearranged joined cell)"], "bonding": "shortest distance across 2.61 Å (C–K, the film's atom first); contacts within 1.17 times their covalent radii and 0.7 Å of both atoms' shortest: C–K 9.2 per nm² at 2.61–3.22 Å, Si–Bi 3.1 per nm² at 2.76 Å, Si–K 3.1 per nm² at 3.09 Å", "structure": {"cell_A": [[6.129, 0.0, 0.0], [-3.064, 5.308, 0.0], [0.0, 0.0, 61.44]], "symbols": "K K Bi K K K Bi K K K Bi K K K Bi K K K Bi K Si Si Si C C C C Si Si Si Si C C C C Si Si Si Si C C C C Si Si Si Si C C C C Si Si Si Si C C C C Si Si Si Si C C C C Si Si Si Si C C C C Si Si Si Si C C C C Si Si Si Si C C C C Si", "substrate_atoms": 20, "positions_from_the_learned_potential_A": [[0.01, 3.54, 6.83], [0.01, 0.0, 8.67], [3.07, 1.77, 8.6], [-0.0, 3.54, 10.48], [3.06, 1.77, 12.28], [0.0, 0.0, 14.1], [-0.0, 3.54, 14.1], [3.06, 1.77, 15.91], [-0.0, 3.54, 17.71], [0.0, 0.0, 19.53], [3.06, 1.77, 19.53], [-0.0, 3.54, 21.34], [3.06, 1.77, 23.14], [0.0, 0.0, 24.96], [-0.0, 3.54, 24.96], [3.06, 1.77, 26.77], [0.01, 3.52, 28.49], [3.09, 5.2, 31.53], [3.07, 1.68, 30.34], [0.02, 3.37, 31.7], [-0.08, 3.53, 54.61], [3.06, 3.54, 54.61], [4.56, 0.95, 54.61], [3.05, 1.8, 54.32], [-0.05, 1.8, 54.32], [-1.57, 4.42, 54.32], [1.49, 4.44, 54.36], [-0.03, 1.79, 52.44], [3.02, 1.79, 52.44], [1.5, 4.44, 52.35], [-1.57, 4.45, 52.44], [3.02, 0.02, 51.8], [6.09, 0.02, 51.8], [4.56, 2.68, 51.78], [1.5, 2.67, 51.8], [6.09, 0.02, 49.9], [3.03, 0.02, 49.9], [1.49, 2.68, 49.9], [4.56, 2.68, 49.9], [-0.04, 3.56, 49.27], [3.03, 3.56, 49.27], [4.56, 0.91, 49.27], [1.49, 0.91, 49.27], [3.03, 3.56, 47.39], [-0.04, 3.56, 47.39], [1.49, 0.91, 47.39], [4.56, 0.91, 47.39], [-0.04, 1.79, 46.75], [3.03, 1.79, 46.75], [1.49, 4.45, 46.75], [-1.57, 4.45, 46.75], [3.03, 1.79, 44.87], [-0.04, 1.79, 44.87], [-1.57, 4.45, 44.87], [1.49, 4.45, 44.87], [6.09, 0.02, 44.24], [3.03, 0.02, 44.24], [1.49, 2.68, 44.24], [4.56, 2.68, 44.24], [3.03, 0.02, 42.35], [6.09, 0.02, 42.35], [4.56, 2.68, 42.35], [1.49, 2.68, 42.35], [3.03, 3.56, 41.72], [-0.04, 3.56, 41.72], [1.49, 0.91, 41.72], [4.56, 0.91, 41.72], [-0.04, 3.56, 39.84], [3.03, 3.56, 39.84], [4.56, 0.91, 39.84], [1.49, 0.91, 39.84], [3.03, 1.79, 39.21], [-0.04, 1.79, 39.21], [-1.57, 4.45, 39.21], [1.49, 4.45, 39.21], [-0.04, 1.78, 37.32], [3.03, 1.79, 37.35], [1.5, 4.45, 37.32], [-1.58, 4.45, 37.32], [3.02, 0.03, 36.74], [6.09, 0.02, 36.58], [4.55, 2.67, 36.74], [1.5, 2.67, 36.74], [6.09, 0.02, 34.6], [-0.04, 5.26, 34.88], [1.43, 2.71, 34.87], [-1.51, 2.71, 34.87], [-0.04, 3.56, 34.29], [3.02, 3.45, 34.12], [4.46, 0.96, 34.14], [1.58, 0.96, 34.13], [3.03, 1.77, 33.1]], "relaxed_positions_A": [[0.01, 3.54, 6.83], [0.01, 0.0, 8.67], [3.07, 1.77, 8.6], [-0.0, 3.54, 10.48], [3.06, 1.77, 12.28], [0.0, 0.0, 14.1], [0.0, 3.54, 14.1], [3.06, 1.77, 15.91], [0.0, 3.54, 17.71], [0.0, 0.0, 19.53], [3.06, 1.77, 19.53], [0.0, 3.54, 21.34], [3.06, 1.77, 23.14], [0.0, 0.0, 24.96], [0.0, 3.54, 24.96], [3.06, 1.77, 26.77], [0.0, 3.53, 28.5], [3.07, 5.22, 31.52], [3.06, 1.7, 30.32], [0.01, 3.39, 31.69], [-0.08, 3.53, 54.62], [3.07, 3.53, 54.62], [4.56, 0.94, 54.61], [3.05, 1.8, 54.33], [-0.05, 1.79, 54.33], [-1.57, 4.41, 54.33], [1.49, 4.44, 54.37], [-0.03, 1.78, 52.45], [3.02, 1.78, 52.45], [1.5, 4.44, 52.36], [-1.57, 4.45, 52.45], [3.02, 0.02, 51.81], [6.09, 0.02, 51.81], [4.56, 2.67, 51.79], [1.5, 2.67, 51.81], [6.09, 0.02, 49.91], [3.03, 0.02, 49.91], [1.49, 2.67, 49.91], [4.56, 2.67, 49.91], [-0.04, 3.56, 49.28], [3.03, 3.56, 49.28], [4.56, 0.9, 49.28], [1.49, 0.9, 49.28], [3.03, 3.56, 47.39], [-0.04, 3.56, 47.39], [1.49, 0.9, 47.39], [4.56, 0.9, 47.39], [-0.04, 1.79, 46.76], [3.03, 1.79, 46.76], [1.49, 4.44, 46.76], [-1.57, 4.44, 46.76], [3.03, 1.79, 44.88], [-0.04, 1.79, 44.88], [-1.57, 4.44, 44.88], [1.49, 4.44, 44.88], [6.09, 0.02, 44.25], [3.03, 0.02, 44.25], [1.49, 2.67, 44.25], [4.56, 2.67, 44.25], [3.03, 0.02, 42.36], [6.09, 0.02, 42.36], [4.56, 2.67, 42.36], [1.49, 2.67, 42.36], [3.03, 3.56, 41.73], [-0.04, 3.56, 41.73], [1.49, 0.9, 41.73], [4.56, 0.9, 41.73], [-0.04, 3.56, 39.85], [3.03, 3.56, 39.85], [4.56, 0.9, 39.85], [1.49, 0.9, 39.85], [3.03, 1.79, 39.22], [-0.04, 1.79, 39.22], [-1.57, 4.44, 39.22], [1.49, 4.44, 39.22], [-0.04, 1.78, 37.32], [3.03, 1.79, 37.35], [1.5, 4.45, 37.32], [-1.58, 4.45, 37.32], [3.03, 0.03, 36.74], [6.09, 0.02, 36.58], [4.55, 2.67, 36.74], [1.5, 2.67, 36.74], [6.09, 0.02, 34.6], [-0.04, 5.26, 34.87], [1.44, 2.7, 34.87], [-1.51, 2.7, 34.87], [-0.04, 3.56, 34.3], [3.03, 3.45, 34.12], [4.47, 0.96, 34.12], [1.59, 0.96, 34.12], [3.03, 1.77, 33.08]], "largest_force_eV_per_A": 0.026}, "notes_on_the_results": {"warnings": ["The slab of K₃Bi carries a field, by which its levels are put 0.16 eV lower at the interface than in its middle. The values are less sure for that.", "Spin–orbit coupling may close or invert K₃Bi's gap, so its edges may be out by a few tenths of an eV.", "The slab of SiC carries a field, by which its levels are put 0.58 eV higher at the interface than in its middle. The values are less sure for that.", "Alone, the slab of SiC has states deep in its gap, as a face that isn't fully reconstructed does. Its bare levels, the dipole and the work may therefore be far from a real surface's, and so may the line-up where the crystals hardly bond.", "The joined cell has rearranged, moving an atom of Si in SiC by 1.9 Å, and another search could end elsewhere.", "Alone, the slab of SiC has rearranged, moving an atom of Si by 2.0 Å. Its bare levels are that slab's, and the work is measured against it.", "The comparison with measurements had no search of the whole zone, and took every spin–orbit shift from r²SCAN, so it doesn't test how the edges of K₃Bi are found here."]}, "run_times": ["structure search with the learned potential PET-MAD and D3 (92 atoms): 319 s on 16 vCPUs (AMD EPYC).", "r²SCAN+rVV10 potentials and edges of a bulk crystal in our DFT code, 2 runs (2 to 8 atoms): 6 to 8 s each on 16 vCPUs (AMD EPYC, Intel Xeon).", "HSE06 band edges of a bulk crystal in our DFT code, 2 runs (2 to 8 atoms): 8 to 17 s each on 16 vCPUs (AMD EPYC, Intel Xeon).", "r²SCAN+rVV10 relaxation of a slab in our DFT code, 5 runs (20 to 92 atoms): 16 to 303 s each on 16 vCPUs (AMD EPYC, Intel Xeon).", "r²SCAN+rVV10 single point of a slab in our DFT code, 5 runs (20 to 92 atoms): 11 to 91 s each on 16 vCPUs (AMD EPYC, Intel Xeon).", "HSE06 band edges of K₃Bi, at listed points and over the zone, in our DFT code (8 atoms): 13 s on 16 vCPUs (Intel Xeon).", "HSE06 band edges of K₃Bi over the zone, without and with spin–orbit coupling, each started from r²SCAN, in our DFT code (8 atoms): 55 s on 16 vCPUs (Intel Xeon).", "HSE06 band edges of SiC, at listed points and over the zone, in our DFT code (2 atoms): 7 s on 16 vCPUs (Intel Xeon)."]}